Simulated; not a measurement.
{"series": "On the (110) face of a rutile dioxide, SOCl₂ hands one Cl to a metal atom, while the rest of it bonds to an O atom", "what_changes": "the compound", "about": "These values are gathered from the members' own records, and the series may have further members that aren't given here. A pair of members is compared in the methods that have both. The methods disagree on it if two put it in opposite orders, each by more than any stated margin, and it's otherwise too close to tell if one is within that margin. Signs are counted likewise. A percentage is null where the mean size is within the margin. Agreement between methods doesn't show that they're right.", "quantities": [{"quantity": "the barrier from the lowest earlier minimum on the surface to the saddle, in eV", "methods_and_checks": ["A model of a step in thermal atomic layer etching. Materials and reagents are varied systematically, so this pair needn't be a known or workable etch. A star marks what is bound to the surface. Each gas is the one written molecule, though some would condense or form dimers, as those of Al and Ga do strongly. Plane-wave PAW DFT on slabs in the DFT code, with no zero-point terms. A learned potential proposed the structures, r²SCAN+rVV10 converged them, and any other method is a single point on those. This sort of step hasn't been checked against measurements on surfaces. RPBE has no dispersion term, so can put a state that dispersion binds, as it does a large adsorbed molecule, far too high. The methods' agreement is therefore also counted without it. A search with twice the effort and another seed led DFT to a highest saddle or a product over 0.1 eV lower in 8 of 28 repeated cases (by up to 1.19 eV), and to another sort of outcome in 3. On bare oxides alone, it found a lower one in 4 of 7. Products in which the halogen has also taken the site of one of the surface's O weren't sought, so the series leave out the few that turned up. "], "members": [{"member": "SnO₂", "note": "O* + SOCl₂ → O–SOCl* + Cl*. S goes to a bridging O that isn't bonded to that Sn atom. Another pose relaxed to a reacted state, so there may be an easier way. Its own record lists a doubt.", "r²SCAN+rVV10": 0.04, "HSE06-D3(BJ)": 0.1, "rev-vdW-DF2": 0.03, "RPBE": 0.13, "ωB97M-V": 0.13}, {"member": "TiO₂", "note": "O* + SOCl₂ → O–SOCl* + Cl*. S goes to a bridging O that isn't bonded to that Ti atom. Its own record lists a doubt.", "r²SCAN+rVV10": 0.24, "HSE06-D3(BJ)": 0.34, "rev-vdW-DF2": 0.2, "RPBE": 0.46, "ωB97M-V": 0.5}], "agreement": {"margin": 0.03, "all methods but RPBE": {"on_each_member's_sign": {"agree": 1, "disagree": 0, "too_close_to_tell": 1}, "on_each_pair's_order": {"agree": 1, "disagree": 0}}, "all methods": {"on_each_member's_sign": {"agree": 1, "disagree": 0, "too_close_to_tell": 1}, "on_each_pair's_order": {"agree": 1, "disagree": 0}}, "HSE06-D3(BJ) against r²SCAN+rVV10": {"on_each_member's_sign": {"agree": 2, "disagree": 0}, "on_each_pair's_order": {"agree": 1, "disagree": 0}, "mean_difference": 0.08, "mean_absolute_difference_as_percent_of_the_mean_size": 57.1, "mean_absolute_difference_in_changes_between_members_as_percent_of_their_mean_size": 20.0}, "rev-vdW-DF2 against r²SCAN+rVV10": {"on_each_member's_sign": {"agree": 1, "disagree": 0, "too_close_to_tell": 1}, "on_each_pair's_order": {"agree": 1, "disagree": 0}, "mean_difference": -0.025, "mean_absolute_difference_as_percent_of_the_mean_size": 17.9, "mean_absolute_difference_in_changes_between_members_as_percent_of_their_mean_size": 15.0}, "ωB97M-V against r²SCAN+rVV10": {"on_each_member's_sign": {"agree": 2, "disagree": 0}, "on_each_pair's_order": {"agree": 1, "disagree": 0}, "mean_difference": 0.175, "mean_absolute_difference_as_percent_of_the_mean_size": 125.0, "mean_absolute_difference_in_changes_between_members_as_percent_of_their_mean_size": 85.0}, "RPBE against r²SCAN+rVV10": {"on_each_member's_sign": {"agree": 2, "disagree": 0}, "on_each_pair's_order": {"agree": 1, "disagree": 0}, "mean_difference": 0.155, "mean_absolute_difference_as_percent_of_the_mean_size": 110.7, "mean_absolute_difference_in_changes_between_members_as_percent_of_their_mean_size": 65.0}}}, {"quantity": "the largest rise on the whole way from the reactants to the products, any desorption included, in eV", "methods_and_checks": ["A model of a step in thermal atomic layer etching. Materials and reagents are varied systematically, so this pair needn't be a known or workable etch. A star marks what is bound to the surface. Each gas is the one written molecule, though some would condense or form dimers, as those of Al and Ga do strongly. Plane-wave PAW DFT on slabs in the DFT code, with no zero-point terms. A learned potential proposed the structures, r²SCAN+rVV10 converged them, and any other method is a single point on those. This sort of step hasn't been checked against measurements on surfaces. RPBE has no dispersion term, so can put a state that dispersion binds, as it does a large adsorbed molecule, far too high. The methods' agreement is therefore also counted without it. A search with twice the effort and another seed led DFT to a highest saddle or a product over 0.1 eV lower in 8 of 28 repeated cases (by up to 1.19 eV), and to another sort of outcome in 3. On bare oxides alone, it found a lower one in 4 of 7. Products in which the halogen has also taken the site of one of the surface's O weren't sought, so the series leave out the few that turned up. "], "members": [{"member": "SnO₂", "note": "O* + SOCl₂ → O–SOCl* + Cl*. S goes to a bridging O that isn't bonded to that Sn atom. Another pose relaxed to a reacted state, so there may be an easier way. Its own record lists a doubt.", "r²SCAN+rVV10": 0.04, "HSE06-D3(BJ)": 0.1, "rev-vdW-DF2": 0.03, "RPBE": 0.13, "ωB97M-V": 0.13}, {"member": "TiO₂", "note": "O* + SOCl₂ → O–SOCl* + Cl*. S goes to a bridging O that isn't bonded to that Ti atom. Its own record lists a doubt.", "r²SCAN+rVV10": 0.24, "HSE06-D3(BJ)": 0.34, "rev-vdW-DF2": 0.2, "RPBE": 0.75, "ωB97M-V": 0.5}], "agreement": {"margin": 0.03, "all methods but RPBE": {"on_each_member's_sign": {"agree": 1, "disagree": 0, "too_close_to_tell": 1}, "on_each_pair's_order": {"agree": 1, "disagree": 0}}, "all methods": {"on_each_member's_sign": {"agree": 1, "disagree": 0, "too_close_to_tell": 1}, "on_each_pair's_order": {"agree": 1, "disagree": 0}}, "HSE06-D3(BJ) against r²SCAN+rVV10": {"on_each_member's_sign": {"agree": 2, "disagree": 0}, "on_each_pair's_order": {"agree": 1, "disagree": 0}, "mean_difference": 0.08, "mean_absolute_difference_as_percent_of_the_mean_size": 57.1, "mean_absolute_difference_in_changes_between_members_as_percent_of_their_mean_size": 20.0}, "rev-vdW-DF2 against r²SCAN+rVV10": {"on_each_member's_sign": {"agree": 1, "disagree": 0, "too_close_to_tell": 1}, "on_each_pair's_order": {"agree": 1, "disagree": 0}, "mean_difference": -0.025, "mean_absolute_difference_as_percent_of_the_mean_size": 17.9, "mean_absolute_difference_in_changes_between_members_as_percent_of_their_mean_size": 15.0}, "ωB97M-V against r²SCAN+rVV10": {"on_each_member's_sign": {"agree": 2, "disagree": 0}, "on_each_pair's_order": {"agree": 1, "disagree": 0}, "mean_difference": 0.175, "mean_absolute_difference_as_percent_of_the_mean_size": 125.0, "mean_absolute_difference_in_changes_between_members_as_percent_of_their_mean_size": 85.0}, "RPBE against r²SCAN+rVV10": {"on_each_member's_sign": {"agree": 2, "disagree": 0}, "on_each_pair's_order": {"agree": 1, "disagree": 0}, "mean_difference": 0.3, "mean_absolute_difference_as_percent_of_the_mean_size": 214.3, "mean_absolute_difference_in_changes_between_members_as_percent_of_their_mean_size": 210.0}}}, {"quantity": "the saddle's energy from the gas, in eV", "methods_and_checks": ["A model of a step in thermal atomic layer etching. Materials and reagents are varied systematically, so this pair needn't be a known or workable etch. A star marks what is bound to the surface. Each gas is the one written molecule, though some would condense or form dimers, as those of Al and Ga do strongly. Plane-wave PAW DFT on slabs in the DFT code, with no zero-point terms. A learned potential proposed the structures, r²SCAN+rVV10 converged them, and any other method is a single point on those. This sort of step hasn't been checked against measurements on surfaces. RPBE has no dispersion term, so can put a state that dispersion binds, as it does a large adsorbed molecule, far too high. The methods' agreement is therefore also counted without it. A search with twice the effort and another seed led DFT to a highest saddle or a product over 0.1 eV lower in 8 of 28 repeated cases (by up to 1.19 eV), and to another sort of outcome in 3. On bare oxides alone, it found a lower one in 4 of 7. Products in which the halogen has also taken the site of one of the surface's O weren't sought, so the series leave out the few that turned up. "], "members": [{"member": "SnO₂", "note": "O* + SOCl₂ → O–SOCl* + Cl*. S goes to a bridging O that isn't bonded to that Sn atom. Another pose relaxed to a reacted state, so there may be an easier way. Its own record lists a doubt.", "r²SCAN+rVV10": -0.99, "HSE06-D3(BJ)": -0.91, "rev-vdW-DF2": -0.85, "RPBE": 0.13, "ωB97M-V": -0.89}, {"member": "TiO₂", "note": "O* + SOCl₂ → O–SOCl* + Cl*. S goes to a bridging O that isn't bonded to that Ti atom. Its own record lists a doubt.", "r²SCAN+rVV10": -0.8, "HSE06-D3(BJ)": -0.76, "rev-vdW-DF2": -0.64, "RPBE": 0.75, "ωB97M-V": -0.61}], "agreement": {"margin": 0.03, "all methods but RPBE": {"on_each_member's_sign": {"agree": 2, "disagree": 0}, "on_each_pair's_order": {"agree": 1, "disagree": 0}}, "all methods": {"on_each_member's_sign": {"agree": 0, "disagree": 2}, "on_each_pair's_order": {"agree": 1, "disagree": 0}}, "HSE06-D3(BJ) against r²SCAN+rVV10": {"on_each_member's_sign": {"agree": 2, "disagree": 0}, "on_each_pair's_order": {"agree": 1, "disagree": 0}, "mean_difference": 0.06, "mean_absolute_difference_as_percent_of_the_mean_size": 6.7, "mean_absolute_difference_in_changes_between_members_as_percent_of_their_mean_size": 21.1}, "rev-vdW-DF2 against r²SCAN+rVV10": {"on_each_member's_sign": {"agree": 2, "disagree": 0}, "on_each_pair's_order": {"agree": 1, "disagree": 0}, "mean_difference": 0.15, "mean_absolute_difference_as_percent_of_the_mean_size": 16.8, "mean_absolute_difference_in_changes_between_members_as_percent_of_their_mean_size": 10.5}, "ωB97M-V against r²SCAN+rVV10": {"on_each_member's_sign": {"agree": 2, "disagree": 0}, "on_each_pair's_order": {"agree": 1, "disagree": 0}, "mean_difference": 0.145, "mean_absolute_difference_as_percent_of_the_mean_size": 16.2, "mean_absolute_difference_in_changes_between_members_as_percent_of_their_mean_size": 47.4}, "RPBE against r²SCAN+rVV10": {"on_each_member's_sign": {"agree": 0, "disagree": 2}, "on_each_pair's_order": {"agree": 1, "disagree": 0}, "mean_difference": 1.33, "mean_absolute_difference_as_percent_of_the_mean_size": 149.2, "mean_absolute_difference_in_changes_between_members_as_percent_of_their_mean_size": 226.3}}}, {"quantity": "the adsorption energy, in eV", "methods_and_checks": ["A model of a step in thermal atomic layer etching. Materials and reagents are varied systematically, so this pair needn't be a known or workable etch. A star marks what is bound to the surface. Each gas is the one written molecule, though some would condense or form dimers, as those of Al and Ga do strongly. Plane-wave PAW DFT on slabs in the DFT code, with no zero-point terms. A learned potential proposed the structures, r²SCAN+rVV10 converged them, and any other method is a single point on those. This sort of step hasn't been checked against measurements on surfaces. RPBE has no dispersion term, so can put a state that dispersion binds, as it does a large adsorbed molecule, far too high. The methods' agreement is therefore also counted without it. A search with twice the effort and another seed led DFT to a highest saddle or a product over 0.1 eV lower in 8 of 28 repeated cases (by up to 1.19 eV), and to another sort of outcome in 3. On bare oxides alone, it found a lower one in 4 of 7. Products in which the halogen has also taken the site of one of the surface's O weren't sought, so the series leave out the few that turned up. "], "members": [{"member": "SnO₂", "note": "O* + SOCl₂ → O–SOCl* + Cl*. Its own record lists a doubt.", "r²SCAN+rVV10": -1.03, "HSE06-D3(BJ)": -1.01, "rev-vdW-DF2": -0.87, "RPBE": 0.0, "ωB97M-V": -1.02}, {"member": "TiO₂", "note": "O* + SOCl₂ → O–SOCl* + Cl*. Its own record lists a doubt.", "r²SCAN+rVV10": -1.04, "HSE06-D3(BJ)": -1.1, "rev-vdW-DF2": -0.84, "RPBE": 0.29, "ωB97M-V": -1.1}], "agreement": {"margin": 0.03, "all methods but RPBE": {"on_each_member's_sign": {"agree": 2, "disagree": 0}, "on_each_pair's_order": {"agree": 0, "disagree": 0, "too_close_to_tell": 1}}, "all methods": {"on_each_member's_sign": {"agree": 0, "disagree": 1, "too_close_to_tell": 1}, "on_each_pair's_order": {"agree": 0, "disagree": 1}}, "HSE06-D3(BJ) against r²SCAN+rVV10": {"on_each_member's_sign": {"agree": 2, "disagree": 0}, "on_each_pair's_order": {"agree": 0, "disagree": 0, "too_close_to_tell": 1}, "mean_difference": -0.02, "mean_absolute_difference_as_percent_of_the_mean_size": 3.9, "mean_absolute_difference_in_changes_between_members_as_percent_of_their_mean_size": null}, "rev-vdW-DF2 against r²SCAN+rVV10": {"on_each_member's_sign": {"agree": 2, "disagree": 0}, "on_each_pair's_order": {"agree": 0, "disagree": 0, "too_close_to_tell": 1}, "mean_difference": 0.18, "mean_absolute_difference_as_percent_of_the_mean_size": 17.4, "mean_absolute_difference_in_changes_between_members_as_percent_of_their_mean_size": null}, "ωB97M-V against r²SCAN+rVV10": {"on_each_member's_sign": {"agree": 2, "disagree": 0}, "on_each_pair's_order": {"agree": 0, "disagree": 0, "too_close_to_tell": 1}, "mean_difference": -0.025, "mean_absolute_difference_as_percent_of_the_mean_size": 3.4, "mean_absolute_difference_in_changes_between_members_as_percent_of_their_mean_size": null}, "RPBE against r²SCAN+rVV10": {"on_each_member's_sign": {"agree": 0, "disagree": 1, "too_close_to_tell": 1}, "on_each_pair's_order": {"agree": 0, "disagree": 0, "too_close_to_tell": 1}, "mean_difference": 1.18, "mean_absolute_difference_as_percent_of_the_mean_size": 114.0, "mean_absolute_difference_in_changes_between_members_as_percent_of_their_mean_size": null}}}, {"quantity": "the reaction energy, in eV", "methods_and_checks": ["A model of a step in thermal atomic layer etching. Materials and reagents are varied systematically, so this pair needn't be a known or workable etch. A star marks what is bound to the surface. Each gas is the one written molecule, though some would condense or form dimers, as those of Al and Ga do strongly. Plane-wave PAW DFT on slabs in the DFT code, with no zero-point terms. A learned potential proposed the structures, r²SCAN+rVV10 converged them, and any other method is a single point on those. This sort of step hasn't been checked against measurements on surfaces. RPBE has no dispersion term, so can put a state that dispersion binds, as it does a large adsorbed molecule, far too high. The methods' agreement is therefore also counted without it. A search with twice the effort and another seed led DFT to a highest saddle or a product over 0.1 eV lower in 8 of 28 repeated cases (by up to 1.19 eV), and to another sort of outcome in 3. On bare oxides alone, it found a lower one in 4 of 7. Products in which the halogen has also taken the site of one of the surface's O weren't sought, so the series leave out the few that turned up. "], "members": [{"member": "SnO₂", "note": "O* + SOCl₂ → O–SOCl* + Cl*. Its own record lists a doubt.", "r²SCAN+rVV10": -2.92, "HSE06-D3(BJ)": -3.08, "rev-vdW-DF2": -2.34, "RPBE": -1.16, "ωB97M-V": -3.25}, {"member": "TiO₂", "note": "O* + SOCl₂ → O–SOCl* + Cl*. Its own record lists a doubt. ", "r²SCAN+rVV10": -2.11, "HSE06-D3(BJ)": -2.29, "rev-vdW-DF2": -1.72, "RPBE": -0.41, "ωB97M-V": -2.32}], "agreement": {"margin": 0.03, "all methods but RPBE": {"on_each_member's_sign": {"agree": 2, "disagree": 0}, "on_each_pair's_order": {"agree": 1, "disagree": 0}}, "all methods": {"on_each_member's_sign": {"agree": 2, "disagree": 0}, "on_each_pair's_order": {"agree": 1, "disagree": 0}}, "HSE06-D3(BJ) against r²SCAN+rVV10": {"on_each_member's_sign": {"agree": 2, "disagree": 0}, "on_each_pair's_order": {"agree": 1, "disagree": 0}, "mean_difference": -0.17, "mean_absolute_difference_as_percent_of_the_mean_size": 6.8, "mean_absolute_difference_in_changes_between_members_as_percent_of_their_mean_size": 2.5}, "rev-vdW-DF2 against r²SCAN+rVV10": {"on_each_member's_sign": {"agree": 2, "disagree": 0}, "on_each_pair's_order": {"agree": 1, "disagree": 0}, "mean_difference": 0.485, "mean_absolute_difference_as_percent_of_the_mean_size": 19.3, "mean_absolute_difference_in_changes_between_members_as_percent_of_their_mean_size": 23.5}, "ωB97M-V against r²SCAN+rVV10": {"on_each_member's_sign": {"agree": 2, "disagree": 0}, "on_each_pair's_order": {"agree": 1, "disagree": 0}, "mean_difference": -0.27, "mean_absolute_difference_as_percent_of_the_mean_size": 10.7, "mean_absolute_difference_in_changes_between_members_as_percent_of_their_mean_size": 14.8}, "RPBE against r²SCAN+rVV10": {"on_each_member's_sign": {"agree": 2, "disagree": 0}, "on_each_pair's_order": {"agree": 1, "disagree": 0}, "mean_difference": 1.73, "mean_absolute_difference_as_percent_of_the_mean_size": 68.8, "mean_absolute_difference_in_changes_between_members_as_percent_of_their_mean_size": 7.4}}}]}